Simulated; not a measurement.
{"title": "Ordered monolayers of R–SH (R = octadecyl) on bare Cu(110)", "method": "Plane-wave PAW DFT in VASP 6.6.1, at 0 K with no vibrations. rev-vdW-DF2 relaxed the structures, and r²SCAN+rVV10, optB88-vdW and BEEF-vdW are single points on those. The three vdW-DFs use VASP's recommended PAW datasets at 500 eV, and r²SCAN+rVV10 harder ones at 600 eV. The single points have real-space projectors, a dipole correction and on a metal a finer mesh of k-points than the relaxations. Smearing is Gaussian, of 0.15 eV on a metal and otherwise 0.03, and energies are extrapolated to none. At each density, rigid molecules with extended chains were packed from random starts, the learned potential PET-MAD-S with D3 relaxed and varied the best of those, and DFT relaxed the lowest few. The free molecule is the lowest of up to four conformers, with its chain extended.", "known_errors": "This kind of calculation missed our marks against measured monolayers, each of which was compared at its measured density, or else at the one with the lowest energy per molecule. For 33 layers the change of work function was off by 0.5 to 0.6 eV (69 to 87%, by the functional), mostly too negative, which is about as poor as guessing one value. Only 8 of those were measured from a clean face, and there rev-vdW-DF2 was off by 0.4 eV (56%). The tilts of 22 were off by 23° (109%), mostly too large. The thicknesses of 13 were off by 18%, and the densities of 18 by 19%, both mostly too small. The energies are unchecked. A second, harder search of 55 random layers found a packing over 0.1 eV lower for 3 of them, by up to 0.3 eV (16%). It moved their changes of work function, which depend strongly on the packing, by about 0.14 eV (12%) on average, and by up to 1.6 eV. Finer k-points moved 16 layers' energies by at most 0.02 eV (0.3% on average). The layer is a perfect crystal with at most three molecules in its cell, on a flat face. So small a cell can space the heads unevenly, which overstates a layer's crowding. A real layer has disordered chains, domains and pinholes, and may rebuild the face, as thiolates do on Cu, Ag and Au by binding adatoms. The search started from the stated form of the head, with acidic protons free to move, so another form may be lower. No barrier to forming the layer, or to its falling apart, was calculated. The energies leave out the entropy that a gas loses on binding, and any solvent, so they don't by themselves say which density forms. ", "face": {"name": "bare Cu(110)", "made": "The slab was cut from the bulk crystal, with 6 atomic layers. The lowest 2 are held at the bulk's places. It keeps the lattice constants of r²SCAN+rVV10, and was relaxed again in each layer's own cell.", "known_error": "This slab is thin: in single points with six more planes, two layers bound about 0.05 eV (2 to 5%) more weakly, and their changes of work function were up to 0.1 eV more negative, which is a third of the smaller."}, "molecule": {"formula": "C₁₈H₃₈S", "smiles": "SCCCCCCCCCCCCCCCCCC", "R": "octadecyl"}, "equation": "R–SH → RS* + ½ H₂", "notation": "* marks what is on the face, and a negative energy is downhill from the clean face and the gas. A tilt is from the face's normal, and the thickness runs from the clean face's highest atom to each molecule's highest, both other than H, and is averaged over the cell's molecules. The change of work function is that of the vacuum level over the face, against that under the slab.", "layers": [{"molecules_per_nm²": 5.58, "area_per_molecule_Å²": 17.9, "molecules_in_the_cell": 1, "k_points": "10×10", "energy_of_the_equation_per_molecule_eV": {"rev-vdW-DF2": -2.83, "r²SCAN+rVV10": -3.1, "optB88-vdW": -3.46, "BEEF-vdW": -1.94}, "energy_per_area_in_rev-vdW-DF2_eV_per_nm²": -15.8, "change_of_work_function_eV": {"rev-vdW-DF2": -0.98, "r²SCAN+rVV10": -0.94, "optB88-vdW": -0.97, "BEEF-vdW": -0.8}, "work_function_of_the_clean_slab_eV": {"rev-vdW-DF2": 4.72, "r²SCAN+rVV10": 4.55, "optB88-vdW": 4.77, "BEEF-vdW": 4.65}, "tilt_of_each_tail_degrees": [22], "thickness_Å": 23.0, "gauche_bonds_within_the_cell's_tails": 0, "each_molecule's_bonds_to_the_face_Å": ["S–Cu 2.29, S–Cu 2.29"], "packings_relaxed_with_the_potential": 53, "DFT's_other_packings_above_it_eV_per_molecule": [0.0, 0.0]}, {"molecules_per_nm²": 4.46, "area_per_molecule_Å²": 22.4, "molecules_in_the_cell": 2, "k_points": "4×10", "energy_of_the_equation_per_molecule_eV": {"rev-vdW-DF2": -2.93, "r²SCAN+rVV10": -3.22, "optB88-vdW": -3.57, "BEEF-vdW": -2.08}, "energy_per_area_in_rev-vdW-DF2_eV_per_nm²": -13.1, "change_of_work_function_eV": {"rev-vdW-DF2": -0.66, "r²SCAN+rVV10": -0.6, "optB88-vdW": -0.63, "BEEF-vdW": -0.49}, "work_function_of_the_clean_slab_eV": {"rev-vdW-DF2": 4.72, "r²SCAN+rVV10": 4.55, "optB88-vdW": 4.74, "BEEF-vdW": 4.65}, "tilt_of_each_tail_degrees": [42, 42], "thickness_Å": 18.9, "gauche_bonds_within_the_cell's_tails": 0, "each_molecule's_bonds_to_the_face_Å": ["S–Cu 2.27, S–Cu 2.30", "S–Cu 2.24, S–Cu 2.26"], "packings_relaxed_with_the_potential": 80, "DFT's_other_packings_above_it_eV_per_molecule": [0.01, 0.01]}, {"molecules_per_nm²": 3.72, "area_per_molecule_Å²": 26.9, "molecules_in_the_cell": 1, "k_points": "7×9", "energy_of_the_equation_per_molecule_eV": {"rev-vdW-DF2": -2.91, "r²SCAN+rVV10": -3.13, "optB88-vdW": -3.51, "BEEF-vdW": -2.37}, "energy_per_area_in_rev-vdW-DF2_eV_per_nm²": -10.8, "change_of_work_function_eV": {"rev-vdW-DF2": -0.68, "r²SCAN+rVV10": -0.63, "optB88-vdW": -0.65, "BEEF-vdW": -0.52}, "work_function_of_the_clean_slab_eV": {"rev-vdW-DF2": 4.73, "r²SCAN+rVV10": 4.55, "optB88-vdW": 4.76, "BEEF-vdW": 4.66}, "tilt_of_each_tail_degrees": [48], "thickness_Å": 17.0, "gauche_bonds_within_the_cell's_tails": 0, "each_molecule's_bonds_to_the_face_Å": ["S–Cu 2.24, S–Cu 2.24"], "packings_relaxed_with_the_potential": 54, "DFT's_other_packings_above_it_eV_per_molecule": [0.01, 0.14]}], "between_the_densities": {"molecules_per_nm²_with_the_lowest_energy_per_molecule": {"rev-vdW-DF2": 4.46, "r²SCAN+rVV10": 4.46, "optB88-vdW": 4.46, "BEEF-vdW": 3.72}, "one_density_is_within_0.05_eV_of_the_lowest_in_every_method": false, "energy_of_each_added_molecule_eV": {"from 3.72 to 4.46 per nm²": {"rev-vdW-DF2": -3.0, "r²SCAN+rVV10": -3.7, "optB88-vdW": -3.8, "BEEF-vdW": -0.6}, "from 4.46 to 5.58 per nm²": {"rev-vdW-DF2": -2.4, "r²SCAN+rVV10": -2.6, "optB88-vdW": -3.0, "BEEF-vdW": -1.4}}, "note": "An added molecule's energy is a small difference between two layers, which magnifies their errors several times."}, "structure_of_one_layer": {"molecules_per_nm²": 4.46, "cell_Å": [[-7.552, 7.121, 0.0], [-2.518, -3.56, 0.0], [0.0, 0.0, 48.0]], "atoms_Å": ["Cu -6.29 5.34 1.00 held", "Cu -7.55 3.56 2.26 held", "Cu -6.30 5.35 3.55", "Cu -7.56 3.57 4.86", "Cu -6.30 5.33 6.10", "Cu -2.52 0.09 7.44", "Cu -3.78 1.78 1.00 held", "Cu -5.04 0.00 2.26 held", "Cu -3.78 1.77 3.56", "Cu -5.04 -0.02 4.84", "Cu -3.83 1.73 6.11", "Cu -7.51 3.57 7.42", "Cu -6.29 1.78 1.00 held", "Cu -5.04 3.56 2.26 held", "Cu -6.30 1.78 3.55", "Cu -5.04 3.56 4.81", "Cu -6.30 1.76 6.15", "Cu 0.01 -0.01 7.42", "Cu -3.78 -1.78 1.00 held", "Cu -2.52 0.00 2.26 held", "Cu -3.78 -1.78 3.54", "Cu -2.51 0.01 4.85", "Cu -3.73 -1.77 6.10", "Cu -5.06 3.56 7.29", "Cu -1.26 -1.78 1.00 held", "Cu 0.00 0.00 2.26 held", "Cu -1.26 -1.78 3.56", "Cu 0.00 -0.00 4.86", "Cu -1.27 -1.74 6.16", "Cu -5.09 -0.10 7.39", "S -2.48 1.82 8.95", "C -4.02 1.83 9.98", "C -4.22 3.11 10.77", "C -5.42 2.99 11.71", "C -5.63 4.20 12.61", "C -6.78 4.02 13.60", "C -6.99 5.20 14.55", "C -8.15 5.00 15.53", "C -8.38 6.18 16.46", "C -9.55 5.98 17.43", "C -9.79 7.17 18.36", "C -10.96 6.98 19.32", "C -11.20 8.16 20.25", "C -12.37 7.96 21.22", "C -12.60 9.15 22.15", "C -13.77 8.94 23.12", "C -14.01 10.12 24.06", "C -15.17 9.89 25.03", "C -15.40 11.06 25.99", "H -4.88 1.63 9.32", "H -3.91 0.96 10.65", "H -4.36 3.96 10.08", "H -3.31 3.33 11.36", "H -5.29 2.09 12.34", "H -6.34 2.81 11.11", "H -5.81 5.10 11.99", "H -4.70 4.41 13.17", "H -7.72 3.82 13.05", "H -6.60 3.10 14.20", "H -6.06 5.39 15.12", "H -7.17 6.12 13.96", "H -7.96 4.09 16.13", "H -9.08 4.80 14.96", "H -7.46 6.38 17.04", "H -8.56 7.10 15.86", "H -9.37 5.07 18.04", "H -10.47 5.78 16.85", "H -8.87 7.38 18.94", "H -9.96 8.08 17.75", "H -11.88 6.77 18.74", "H -10.78 6.06 19.93", "H -10.27 8.36 20.83", "H -11.37 9.07 19.65", "H -12.19 7.05 21.82", "H -13.29 7.76 20.64", "H -12.78 10.06 21.55", "H -11.68 9.34 22.73", "H -14.69 8.74 22.53", "H -13.60 8.02 23.71", "H -13.09 10.32 24.64", "H -14.20 11.03 23.47", "H -14.98 8.97 25.61", "H -16.09 9.70 24.45", "H -16.26 10.86 26.66", "H -15.61 11.99 25.44", "H -14.52 11.24 26.62", "S -8.76 3.11 9.22", "C -9.02 4.58 10.30", "C -10.10 4.29 11.33", "C -10.39 5.50 12.21", "C -11.55 5.26 13.18", "C -11.85 6.46 14.08", "C -13.01 6.23 15.04", "C -13.29 7.42 15.96", "C -14.45 7.19 16.92", "C -14.72 8.37 17.85", "C -15.88 8.15 18.82", "C -16.13 9.33 19.75", "C -17.29 9.11 20.72", "C -17.54 10.30 21.65", "C -18.71 10.09 22.62", "C -18.94 11.27 23.56", "C -20.10 11.07 24.53", "C -20.33 12.27 25.45", "C -21.49 12.08 26.43", "H -8.04 4.81 10.77", "H -9.29 5.44 9.67", "H -9.79 3.43 11.96", "H -11.02 3.99 10.81", "H -10.63 6.37 11.56", "H -9.48 5.79 12.78", "H -11.32 4.38 13.81", "H -12.46 5.00 12.61", "H -10.94 6.72 14.66", "H -12.06 7.35 13.45", "H -13.93 5.99 14.46", "H -12.81 5.33 15.65", "H -13.50 8.32 15.34", "H -12.38 7.66 16.53", "H -15.37 6.96 16.35", "H -14.25 6.28 17.53", "H -14.92 9.27 17.24", "H -13.80 8.60 18.42", "H -16.80 7.92 18.25", "H -15.67 7.24 19.43", "H -15.21 9.55 20.32", "H -16.33 10.24 19.14", "H -18.21 8.90 20.14", "H -17.10 8.21 21.32", "H -17.74 11.21 21.04", "H -16.62 10.52 22.22", "H -18.52 9.17 23.22", "H -19.63 9.88 22.04", "H -18.01 11.47 24.13", "H -19.12 12.18 22.95", "H -21.03 10.86 23.96", "H -19.91 10.17 25.15", "H -20.52 13.17 24.82", "H -19.40 12.48 26.01", "H -21.64 12.98 27.05", "H -21.30 11.23 27.10", "H -22.44 11.88 25.90"]}, "run_times": ["rev-vdW-DF2 relaxation of a molecule in VASP, with the learned potential PET-MAD-S choosing the steps, 2 runs (57 atoms): 484 to 577 s each on 32 vCPUs (AMD EPYC).", "single points of a molecule in VASP, in rev-vdW-DF2, optB88-vdW, BEEF-vdW (57 atoms): 556 s on 32 vCPUs (AMD EPYC).", "single points of a molecule in VASP, in r²SCAN+rVV10 (57 atoms): 564 s on 32 vCPUs (AMD EPYC).", "rev-vdW-DF2 relaxation of a molecule in VASP, with the learned potential PET-MAD-S choosing the steps (2 atoms): 160 s on 8 vCPUs (AMD EPYC).", "single points of a molecule in VASP, in rev-vdW-DF2, optB88-vdW, BEEF-vdW (2 atoms): 206 s on 8 vCPUs (AMD EPYC).", "single points of a molecule in VASP, in r²SCAN+rVV10 (2 atoms): 183 s on 8 vCPUs (AMD EPYC).", "search over packings with the learned potential PET-MAD-S and D3, 2 runs (68 to 74 atoms): 288 to 615 s each on 16 vCPUs (AMD EPYC, Intel Xeon).", "rev-vdW-DF2 relaxation in VASP, with the learned potential PET-MAD-S choosing the steps, 9 runs (68 to 142 atoms): 1,061 to 5,521 s each on 32 vCPUs (AMD EPYC, Intel Xeon).", "rev-vdW-DF2 relaxation in VASP, with the learned potential PET-MAD-S choosing the steps, 6 runs (12 to 30 atoms): 477 to 1,463 s each on 16 vCPUs (AMD EPYC).", "single points in VASP, in rev-vdW-DF2, optB88-vdW, BEEF-vdW, 3 runs (68 to 142 atoms): 1,659 to 3,276 s each on 32 vCPUs (AMD EPYC, Intel Xeon).", "single points in VASP, in r²SCAN+rVV10, 6 runs (12 to 142 atoms): 696 to 4,011 s each on 32 vCPUs (AMD EPYC, Intel Xeon).", "single points in VASP, in rev-vdW-DF2, with spin, 3 runs (68 to 142 atoms): 637 to 1,293 s each on 32 vCPUs (AMD EPYC, Intel Xeon).", "single points in VASP, in rev-vdW-DF2, optB88-vdW, BEEF-vdW, 3 runs (12 to 30 atoms): 1,066 to 2,737 s each on 16 vCPUs (AMD EPYC).", "search over packings with the learned potential PET-MAD-S and D3 (142 atoms): 746 s on 32 vCPUs (AMD EPYC)."]}